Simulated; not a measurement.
{"formula": "Mn3P2", "space_group": "C2/m", "property": "Bader charges", "method": {"name": "r²SCAN, with Bader's analysis of the density", "program": "our DFT code", "known_error": "In our tests on over 100 crystals, our DFT code's and VASP's mean charges of an element differed by 0.01 e in the median, and by about 0.3 e at most, in perchlorates, where our DFT code's match a calculation with all the electrons."}, "notes": ["Sites are numbered by element in the order of the structure's list, and are given only where an element's atoms differ by 0.05 e or more.", "A Bader charge is not an oxidation state: in a salt it's usually smaller, and in an alloy it also counts how the atoms share the space.", "Our own script averages the atoms' charges, and gives any maximum of the density on a bond between two like atoms of a non-metal or metalloid to those atoms.", "Electrons between the atoms, as in an electride, count as an atom's unless the density has a maximum there.", "The remaining notes are on the crystal's structure and ground state.", "r²SCAN can give a metal moments that are too large, or that the real one lacks, and can choose the wrong order.", "r²SCAN's large moments on Mn made several metals' volumes over 5% too large in our tests."], "structure": {"cell": {"a": 12.542, "b": 3.351, "c": 8.842, "beta": 133.07}, "sites": [["Mn", "2a", 0, 0, 0], ["Mn", "2d", 0, 0.5, 0.5], ["Mn", "4i", 0.1216, 0, 0.4153], ["Mn", "4i", 0.2148, 0, 0.8372], ["P", "4i", 0.2507, 0, 0.3209], ["P", "4i", 0.4432, 0, 0.175]], "relaxed_in": "r²SCAN", "starting_structure": "a guess, made by putting other elements into another crystal's structure, and relaxing or resizing it with learned potentials"}, "values": {"mean_charges_e": {"Mn": 0.77, "P": -1.16}, "charges_of_unlike_sites_e": {"Mn1": 0.97, "Mn2": 0.56, "Mn3": 0.74, "Mn4": 0.82}, "mean_basin_volumes_Å3": {"Mn": 10.7, "P": 17.9}}, "ground_state": {"method": "r²SCAN", "program": "our DFT code", "energy_above_hull_meV_per_atom": 0, "magnetic_order": "antiferromagnetic"}, "run_times": {"this_property": ["Our DFT code, r²SCAN single point with Bader charges (20 atoms, 378 k-points, spin-polarised): 3.0 min on 16 vCPUs (Intel Xeon)."]}}